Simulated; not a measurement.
{"material": "P6₃/mmc BN(0001) on R-3c InF₃(0001)", "family": "junctions of semiconductors and insulators", "design": {"substrate": "InF3", "film": "BN", "fit": 1}, "method": "Our DFT code. r²SCAN+rVV10 with PAW at 480 eV and a dipole correction, on two stoichiometric slabs that meet at one interface, in vacuum. A metal's slab is about 12 Å thick, and another's about 18 to 22 Å, or less in the densest crystals. The learned potential PET-MAD, with D3, thins the strained film, relaxes each slab's far face, and searches the placings of a few stored endings. It moves a magnetic metal, and some other magnets, only as a whole, and those thin as a usual metal does. For up to three pairs of endings, DFT then relaxes up to 6 Å on each side of the interface, with the rest of the film rigid, and the same atoms of each slab alone. The values are those of the pair with the highest work of separation less the cost of its two cuts, which is the potential's less what the bare slabs gain in DFT. Band edges are the unstrained bulk crystals' in HSE06, plus spin–orbit shifts from r²SCAN in VASP where an element is as heavy as Cu (in a magnet, only with Se, Br, Te or I). They are lined up by the atoms' potentials in each slab's middle, and followed to the interface along any field there. Where a metal's carriers enter r²SCAN's own bands, they are read just behind the relaxed atoms. The crystals were relaxed once beforehand in VASP's r²SCAN+rVV10, and PET-MAD ranked their faces.", "check_against_measurements": {"summary": "The valence offsets were compared with published measurements on 103 pairs, whatever face was measured, and the conduction offsets on 40, many of them derived from measured gaps. They were 0.91 and 0.93 eV off (root mean square). Half of the valence offsets were within 0.38 eV, but 19 missed by over 1 eV, and the worst by 3.9 eV. Sorted afterwards, those with a face that is said to be made neutral by a partly filled plane, or with a warning of a field, did no better than predicting no change, and those with a gap of over 6 eV were about 1.2 eV off. The work and the dipole are unchecked. About a fifth of the library was added after this comparison: most of its magnets, ordered alloys and semimetals, every crystal of over 24 atoms, and those with Pr, Nd or a noble gas.", "properties": {"valence offset": {"bar": "missed, with a mean error in a change of 0.92 eV, against a bar of 0.35 and 1.76 for predicting no change", "least_change_taken_as_resolved": "0.95 eV"}, "conduction offset": {"bar": "missed, with a mean error in a change of 0.70 eV, against a bar of 0.35 and 1.42 for predicting no change", "least_change_taken_as_resolved": "0.95 eV"}}}, "known_limit": "Our DFT code often warns that a k-mesh, which is shifted off Γ, lacks the crystal's symmetry. For 107 bulk crystals with that warning, the HSE06 gaps were within 0.1 eV of VASP's. Its effect on the slabs is untested.", "no_result": "In the learned potential PET-MAD the two crystals' atoms mix at once, so the search found no abrupt interface.", "run_times": ["HSE06 band edges of a bulk crystal in our DFT code, 2 runs (4 to 8 atoms): 4 to 8 s each on 16 vCPUs (AMD EPYC, Intel Xeon).", "r²SCAN+rVV10 potentials and edges of a bulk crystal in our DFT code, 2 runs (4 to 8 atoms): 3 to 10 s each on 16 vCPUs (AMD EPYC)."]}